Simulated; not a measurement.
{"formula": "SiAsTe3", "space_group": "R-3", "property": "Seebeck coefficient against doping and temperature", "of": {"carriers": "holes"}, "method": {"name": "Boltzmann equation at a constant relaxation time, on r²SCAN's bands with spin–orbit coupling and without rVV10", "program": "The DFT code and BoltzTraP2 26.3.1", "known_error": "In our tests on 18 doped crystals with gaps under 1 eV in r²SCAN, it missed 76 measured coefficients by 24 μV/K in the median, and nine in ten by under 100."}, "notes": ["BoltzTraP2 interpolated the bands from 307 k-points that symmetry leaves distinct, and misses further points near the edges by about 3 meV.", "Each mass is that of one parabolic band with as many holes and the same conductivity or Seebeck coefficient. Those are of the holes alone, and count the undoped crystal's own among them.", "The values without an axis are for grains of all orientations side by side.", "While one sign of carrier conducts, the coefficient depends on how the relaxation time changes with energy, and not on its length. The second set of values has scattering in proportion to the density of states, which in doped crystals missed measurements by more, nearly always falling short, and sometimes had the wrong sign.", "The highest power factor is sought among the dopings of 10¹⁷ to 10²¹ per cm³ that give the coefficient the carriers' own sign, and leave the Fermi level within 0.5 eV of the gap.", "Doping only moves the Fermi level in the static crystal's bands, which is crude at 10²¹ per cm³. Phonon drag and polarons are left out, and whether the crystal can be so doped or so heated isn't calculated.", "The remaining notes are on the crystal's structure and ground state.", "Without spin–orbit coupling, a narrow gap in r²SCAN+rVV10 of a compound of Sb, Te, Hg or Tl can be too wide as well as too narrow.", "With spin–orbit coupling a gap in r²SCAN+rVV10 is usually too narrow, so it needn't be nearer the real one than the gap without."], "caution": "Some of these results are doubtful; see the notes after them.", "values": {"net_doping_per_cm3": [1e+18, 1e+19, 1e+20, 1e+21], "seebeck_coefficient_microvolt_per_K": {"300 K": [548, 350, 156, 34], "600 K": [598, 418, 222, 63], "900 K": [72, 417, 262, 84]}, "seebeck_coefficient_with_scattering_by_density_of_states_microvolt_per_K": {"300 K": [535, 338, 148, 15], "600 K": [478, 398, 201, 30], "900 K": [-207, 298, 231, 45]}, "seebeck_coefficient_by_axis_microvolt_per_K": {"a": {"300 K": [549, 351, 158, 36], "600 K": [598, 421, 226, 67], "900 K": [36, 416, 267, 89]}, "c": {"300 K": [548, 350, 153, 27], "600 K": [599, 410, 212, 51], "900 K": [180, 418, 249, 70]}}, "conductivity_over_relaxation_time_1e18_per_ohm_m_s": {"300 K": [0.05, 0.5, 4.9, 44], "600 K": [0.049, 0.48, 4.8, 43], "900 K": [0.18, 0.49, 4.6, 40]}, "conductivity_over_relaxation_time_by_axis_1e18_per_ohm_m_s": {"a": {"300 K": [0.051, 0.51, 5.0, 49], "600 K": [0.051, 0.5, 4.9, 47], "900 K": [0.2, 0.52, 4.8, 45]}, "c": {"300 K": [0.049, 0.49, 4.8, 35], "600 K": [0.046, 0.45, 4.4, 34], "900 K": [0.14, 0.43, 4.0, 31]}}, "undoped_seebeck_coefficient_microvolt_per_K": {"600 K": -249, "900 K": -81}, "undoped_seebeck_coefficient_with_scattering_by_density_of_states_microvolt_per_K": {"600 K": -511, "900 K": -274}, "undoped_seebeck_coefficient_by_axis_microvolt_per_K": {"a": {"600 K": -312, "900 K": -115}, "c": {"600 K": -3, "900 K": 31}}, "undoped_conductivity_over_relaxation_time_1e18_per_ohm_m_s": {"600 K": 0.011, "900 K": 0.18}, "undoped_conductivity_over_relaxation_time_by_axis_1e18_per_ohm_m_s": {"a": {"600 K": 0.013, "900 K": 0.21}, "c": {"600 K": 0.0067, "900 K": 0.13}}, "undoped_carriers_of_each_sign_per_cm3": {"600 K": 7.1e+16, "900 K": 1.6e+18}, "fermi_level_below_the_valence_band_top_eV": {"300 K": [-0.11, -0.05, 0.03, 0.27], "600 K": [-0.26, -0.14, -0.01, 0.26], "900 K": [-0.37, -0.25, -0.06, 0.24]}, "conductivity_mass_in_electron_masses": {"300 K": [0.56, 0.56, 0.57, 0.64], "600 K": [0.58, 0.58, 0.59, 0.66], "900 K": [0.61, 0.61, 0.62, 0.71]}, "seebeck_mass_in_electron_masses": {"300 K": [1.5, 1.5, 1.4, 1.1], "600 K": [1.3, 1.3, 1.2, 1.1], "900 K": [1.2, 1.2, 1.2, 0.99]}, "highest_power_factor_over_relaxation_time_1e10_W_per_m_K2_s": {"300 K": 12, "600 K": 26, "900 K": 40}, "doping_at_that_power_factor_per_cm3": {"300 K": 9e+19, "600 K": 2e+20, "900 K": 3e+20}, "seebeck_coefficient_at_that_power_factor_microvolt_per_K": {"300 K": 166, "600 K": 159, "900 K": 165}, "gap_of_these_bands_eV": 0.68}, "structure": {"cell": {"a": 6.964, "c": 21.235}, "sites": [["Si", "6c", 0, 0, 0.0537], ["As", "6c", 0, 0, 0.3317], ["Te", "18f", 0.0026, 0.3488, 0.9127]], "relaxed_in": "r²SCAN+rVV10", "starting_structure": "a guess, made by putting other elements into another crystal's structure, and relaxing or resizing it with learned potentials"}, "ground_state": {"method": "r²SCAN+rVV10", "program": "dft", "energy_above_hull_meV_per_atom": 2, "magnetic_order": "none"}, "notes_on_the_results": {"notes": ["The undoped crystal's own electrons and holes change the coefficient by 10 μV/K or more up to 10¹⁸ per cm³ at 600 K and up to 10¹⁹ at 900 K, and the second set's often at heavier doping and lower temperature too. Those values hang on the gap, and on giving electrons and holes the same relaxation time. r²SCAN usually makes a gap too narrow. HSE06 gives these bands a gap of 0.89 eV.", "The bands have a gap of 0.68 eV, against a gap of 0.79 eV without spin–orbit coupling.", "Within 0.3 eV of their top, the valence bands have maxima at a point near k = (0.17, −0.08, 1.29) (one valley). Here k is in the reciprocal axes of the conventional cell. Valleys with a barrier of under 15 meV between them count as one.", "The undoped values hang on the gap, and the coefficient above all on the assumption that electrons and holes have the same relaxation time. At 600 K they hold only for a perfect crystal, since a real one's defects can outnumber so few carriers. At 300 K the gap is too wide for the sums to give them."]}, "run_times": {"this_property": ["r²SCAN single point, 2 runs (10 atoms): 8 s (50 k-points) and 16 s (162 k-points) on 4 vCPUs (AMD EPYC).", "r²SCAN single point with band energies, 2 runs (10 atoms, 98 k-points): 9 s (bands at 89 k-points) and 10 s (bands at 67 k-points) on 16 vCPUs (AMD EPYC).", "r²SCAN single point with band energies, 2 runs (10 atoms, 98 k-points): 13 s (bands at 19 k-points) and 18 s (bands at 45 k-points) on 4 vCPUs (AMD EPYC).", "r²SCAN+SOC single point with band energies, 4 runs (10 atoms, 81 k-points): from 12 s (bands at 9 k-points) to 59 s (bands at 178 k-points) on 16 vCPUs (AMD EPYC), summing to 2.2 min.", "BoltzTraP2, band interpolation and Boltzmann transport (10 atoms, 7 bands, 307 irreducible k-points): 15 s on 4 vCPUs (AMD EPYC).", "BoltzTraP2, band interpolation and search for valleys (10 atoms, 7 bands, 307 irreducible k-points): 10 s on 4 vCPUs (AMD EPYC).", "Together these used 45 vCPU-minutes."]}}